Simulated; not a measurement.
{"formula": "Cs5PTe", "space_group": "P4/mmm", "property": "effective masses", "method": {"name": "r²SCAN+rVV10 without spin–orbit coupling or phonons, as the bare bands' conductivity masses, averaged over each edge's carriers at 300 K", "program": "The DFT code and BoltzTraP2 26.3.1"}, "notes": ["A carrier's mass is the harmonic mean over directions.", "The distance to the next band is the least at one k-point, among the states within 0.1 eV of the edge."], "caution": "Some of these results are doubtful; see the notes after them.", "structure": {"cell": {"a": 5.879, "c": 9.36}, "sites": [["Cs", "1a", 0, 0, 0], ["Cs", "4i", 0, 0.5, 0.2929], ["P", "1b", 0, 0, 0.5], ["Te", "1c", 0.5, 0.5, 0]], "relaxed_in": "r²SCAN+rVV10", "starting_structure": "a guess, made by putting other elements into another crystal's structure, and relaxing or resizing it with learned potentials"}, "values": {"electron_mass_mₑ": 0.38, "electron_masses_by_direction_mₑ": {"in the ab plane": 0.39, "along c": 0.36}, "electron_density_of_states_mass_mₑ": 0.37, "effective_density_of_conduction_states_at_300_K_per_cm3": 5.6e+18, "conduction_bottom_at": "Γ", "distance_to_the_next_conduction_band_eV": 0.8, "hole_mass_mₑ": 0.98, "hole_masses_by_direction_mₑ": {"in the ab plane": 0.68, "along c": 6.7}, "hole_density_of_states_mass_mₑ": 1.2, "effective_density_of_valence_states_at_300_K_per_cm3": 3.2e+19, "valence_top_at": "M", "distance_to_the_next_valence_band_eV": 0.4}, "ground_state": {"method": "r²SCAN+rVV10", "program": "dft", "energy_above_hull_meV_per_atom": 0, "magnetic_order": "none"}, "notes_on_the_results": {"notes": ["The gap of these bands, 0.33 eV, is well under HSE06's with spin–orbit coupling, 0.76, so their edges may be other states than the real ones, or have other shapes.", "The remaining notes are on the crystal's structure and ground state.", "In r²SCAN+rVV10, a gap as narrow as this crystal's is often half the real one, or less."], "on_the_method": {"known_error": "These bands' gap is far from HSE06's, which our tests don't cover, and a light band's mass can then be off by a factor of two or more."}}, "run_times": {"this_property": ["r²SCAN+rVV10 single point with band energies, 2 runs (7 atoms, 64 k-points): 14 s (bands at 24 k-points) and 16 s (bands at 29 k-points) on 4 vCPUs (Intel Xeon).", "r²SCAN+rVV10 single point with band energies, 4 runs (7 atoms, 64 k-points): from 6 s (bands at 97 k-points) to 20 s (bands at 320 k-points) on 16 vCPUs, summing to 50 s.", "BoltzTraP2, band interpolation and Boltzmann transport (7 atoms, 3 bands, 246 irreducible k-points): 5 s on 4 vCPUs (AMD EPYC).", "Together these used 16 vCPU-minutes."]}}